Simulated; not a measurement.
{"material": "Pm-3m FeCo(110) on I-42d ZnSnAs₂(110)", "family": "metals on semiconductors and insulators", "design": {"substrate": "ZnSnAs2", "film": "FeCo", "fit": 1}, "method": "One abrupt interface between two stoichiometric slabs in vacuum, at 0 K, with the film strained to the substrate. Indices are on the axes of each space group's standard setting. Each crystal was relaxed beforehand in r²SCAN+rVV10 in VASP. The learned potential PET-MAD ranked its faces and endings, and with D3 chose the arrangement, and but for magnetic metals and some other magnets set the film's thinning and inner displacements and each slab's far face, which DFT holds as they are. r²SCAN+rVV10 in our DFT code (PAW, 480 eV, dipole correction) relaxed up to 6 Å on each side of the interface, and the same atoms of each slab alone, for up to three pairs of endings. The values are those of the pair with the highest work of separation less the cost of its two cuts, which is the potential's less what the bare slabs gain in DFT. Band edges are those of the unstrained bulk crystals in HSE06, plus any spin–orbit shift from r²SCAN in VASP, lined up by the atoms' potentials in each slab's middle, and followed to the interface along any field there.", "check_against_measurements": {"summary": "The barriers were compared with published measurements on 249 pairs, whatever face was measured and with a pair's two barriers related by its measured gap, and were 0.45 eV off for electrons and 0.53 for holes (root mean square), with the largest misses on wide gaps. Their differences between two substrates under one metal beat predicting none, though for electrons only narrowly without the gaps of over 5 eV, but those between two metals on one substrate didn't: they were 0.44 eV off against 0.38, though 70% of those measured at 0.2 eV or more had the right sign. The works were compared with those of 62 pairs, mostly from liquid drops on ceramics or glass and then raised by 28% (the median by which the solid metals' calculated surface energies exceed their liquids' measured surface tensions), and were 0.76 J/m² too high on average, most of all on nitrides, SiC and diamond, and their differences were worse than predicting none (1.04 against 0.54 J/m²). The dipole is unchecked. Where two metals' barriers were calculated to differ by 0.65 eV or more, the measured difference was typically a third of that, so a ranking of metals is the calculation's, and may not hold in real contacts. The 25 electron barriers that were calculated at 0.6 eV or less, with 1.5 eV or more for holes, were 0.5 eV too low on average. About a fifth of the library was added after this comparison: most of its magnets, ordered alloys and semimetals, every crystal of over 24 atoms, and those with Pr, Nd or a noble gas. Eleven electron barriers with those metals, seven of them Cr's, were then 0.77 eV off, or 0.43 without Cr on BN, which was 2.2 eV too low. Three more were stopped unfinished.", "properties": {"electron barrier": {"bar": "missed, with an error in a change of substrate of 0.63 eV, against a bar of 0.40 and 1.31 for predicting no change", "least_change_taken_as_resolved": "0.65 eV"}, "hole barrier": {"bar": "missed, with an error in a change of substrate of 0.80 eV, against a bar of 0.40 and 1.71 for predicting no change", "least_change_taken_as_resolved": "0.8 eV"}}, "failed": {"a barrier's change between two metals on one substrate": "an error of 0.44 eV, against a bar of 0.40 and 0.38 for predicting no change", "work of separation": "an error in a change of 1.04 J/m², against a bar of 0.45 and 0.54 for predicting no change"}}, "known_limit": "Against measurements of liquid metals on crystals with a gap, this method's works of separation did worse than predicting no change. They are those of ideal, clean faces, and can be many times the measured ones, above all on diamond, SiC and nitrides. Our DFT code often warns that a k-mesh, which is shifted off Γ, lacks the crystal's symmetry. For 107 bulk crystals with that warning, the HSE06 gaps were within 0.1 eV of VASP's. Its effect on the slabs is untested.", "warnings": ["Nothing tests how far the two crystals would react in time, or whether this interface could be grown. Other faces, endings or oxygen contents can give very different values."], "caution": "Some of these results are doubtful; see the notes after them.", "substrate": {"formula": "ZnSnAs2", "space_group": "I-42d", "lattice_lengths_A": [5.851, 5.851, 11.709], "face": "(110)", "cells_in_the_ending": 1, "outer_planes_before_relaxing": "ZnSnAs₂, ZnSnAs₂ at 2.2 Å", "on_the_relaxed_bare_face": "each element's outermost atom lies at a depth of 0.0 Å for As, 0.7 Å for Sn and 0.8 Å for Zn", "hse06_gap_eV": 0.64, "r2scan_rvv10_gap_without_spin_orbit_coupling_eV": 0.35, "spin_orbit_coupling_included": true, "bare_ionisation_energy_eV": 5.12, "bare_electron_affinity_eV": 4.48}, "film": {"formula": "FeCo", "space_group": "Pm-3m", "lattice_lengths_A": [2.828, 2.828, 2.828], "face": "(110)", "cells_in_the_ending": 1, "outer_planes_before_relaxing": "FeCo, FeCo at 2.0 Å", "on_the_relaxed_bare_face": "each element's outermost atom lies at a depth of 0.0 Å for Fe and 0.0 Å for Co", "note": "The lattice lengths are the unstrained crystal's, and the bare levels the strained film's.", "bare_work_function_eV": 4.87}, "fit": "4 cells of FeCo(110) on 1 of ZnSnAs₂(110), with [1-1-2] along [1-11], in 48.4 Å² and 92 atoms; the film is strained by +3.5% and +3.4% in the plane and −3.8% along its normal", "values": {"electron_barrier_eV": -0.07, "hole_barrier_eV": 0.71, "work_of_separation_J_per_m2": 2.47, "shortest_distance_across_A": 2.42, "interface_dipole_eV": 0.46}, "standard_errors": {"electron_barrier_eV": 0.2, "hole_barrier_eV": 0.2, "interface_dipole_eV": 0.2}, "definitions": {"electron_barrier_eV": "The substrate's conduction edge less the Fermi level.", "hole_barrier_eV": "The Fermi level less the substrate's valence edge.", "work_of_separation_J_per_m2": "The energy to part the interface into two relaxed slabs, with the film still strained.", "shortest_distance_across_A": "The shortest distance between an atom of the substrate and one of the film.", "interface_dipole_eV": "How far joining raises the film's levels against the substrate's, from where a common vacuum level puts them.", "standard_errors": "Rough allowances for tied endings, a field in a slab, charge in r²SCAN's bands or a semimetal's gap on the k-mesh. They aren't statistical, and leave out the method's own error."}, "search": ["the learned potential PET-MAD, with D3's dispersion, relaxed 32 placings, and has a work of separation of 2.68 J/m² for this one", "ZnSnAs₂ ends, before relaxing and in one cell of its face, in ZnSnAs₂, ZnSnAs₂ at 2.2 Å", "FeCo ends, before relaxing and in one cell of its face, in FeCo, FeCo at 2.0 Å", "the potential has no spin, and was given Cr in place of Fe and Ni in place of Co", "in the search, ferromagnetic FeCo kept its bulk's structure throughout"], "other_endings": [], "bonding": "shortest distance across 2.42 Å (Fe–As, the film's atom first); contacts within 1.17 times their covalent radii and 0.7 Å of both atoms' shortest: Fe–As 8.3 per nm² at 2.42–2.55 Å, Co–Zn 4.1 per nm² at 2.44–2.55 Å, Co–Sn 4.1 per nm² at 2.45–2.75 Å, Co–As 8.3 per nm² at 2.71–2.81 Å, Fe–Zn 4.1 per nm² at 2.75–2.90 Å, Fe–Sn 4.1 per nm² at 2.90–2.96 Å", "structure": {"cell_A": [[7.169, 0.0, 0.0], [-2.394, 6.757, 0.0], [0.0, 0.0, 46.08]], "symbols": "As Zn Sn As As Zn Sn As As Zn Sn As As Zn Sn As As Zn Sn As As Zn Sn As As Zn Sn As As Zn Sn As As Zn Sn As As Zn Sn As As Zn Sn As Fe Co Fe Co Fe Co Fe Co Fe Co Fe Co Fe Co Fe Co Fe Co Fe Co Fe Co Fe Co Fe Co Fe Co Fe Co Fe Co Fe Co Fe Co Fe Co Fe Co Fe Co Fe Co Fe Co Fe Co", "substrate_atoms": 44, "positions_from_the_learned_potential_A": [[4.86, 4.08, 6.78], [2.67, 3.09, 7.45], [-2.02, 6.59, 7.41], [2.6, 0.79, 6.73], [1.25, 4.32, 8.96], [3.51, 0.04, 8.91], [-1.18, 3.35, 9.04], [5.87, 0.74, 9.17], [2.34, 0.76, 11.0], [-2.39, 6.75, 11.14], [2.39, 3.39, 11.12], [4.85, 4.29, 11.23], [6.03, 0.92, 13.09], [-1.2, 3.38, 13.18], [3.58, 0.0, 13.18], [1.14, 4.14, 13.28], [4.72, 4.14, 15.15], [2.39, 3.38, 15.25], [-0.0, 0.0, 15.25], [2.45, 0.92, 15.35], [1.25, 4.3, 17.22], [1.19, 6.76, 17.32], [-1.2, 3.38, 17.32], [5.92, 0.77, 17.42], [2.33, 0.77, 19.29], [-0.0, 0.0, 19.39], [2.39, 3.38, 19.39], [4.83, 4.3, 19.49], [6.03, 0.92, 21.36], [5.97, 3.38, 21.46], [3.58, 0.0, 21.46], [1.14, 4.14, 21.55], [4.71, 4.14, 23.41], [2.4, 3.36, 23.47], [0.0, 0.0, 23.52], [2.45, 0.93, 23.65], [1.24, 4.34, 25.37], [3.57, 0.02, 25.63], [-1.19, 3.37, 25.55], [5.94, 0.75, 25.73], [2.62, 0.85, 27.82], [0.04, 0.18, 27.73], [2.29, 3.61, 27.64], [5.15, 4.35, 27.89], [2.32, 3.12, 39.35], [-0.07, 2.27, 39.35], [1.13, 1.43, 37.43], [1.13, 3.96, 37.43], [2.32, 3.12, 35.51], [-0.07, 2.27, 35.51], [1.13, 1.43, 33.58], [1.13, 3.96, 33.58], [2.32, 3.12, 31.66], [-0.07, 2.27, 31.66], [1.13, 1.43, 29.74], [1.13, 3.96, 29.74], [4.71, 1.43, 39.35], [2.32, 0.58, 39.35], [1.13, 6.5, 37.43], [3.52, 2.27, 37.43], [4.71, 1.43, 35.51], [2.32, 0.58, 35.51], [1.13, 6.5, 33.58], [3.52, 2.27, 33.58], [4.71, 1.43, 31.66], [2.32, 0.58, 31.66], [1.13, 6.5, 29.74], [3.52, 2.27, 29.74], [-0.07, 4.81, 39.35], [4.71, 3.96, 39.35], [5.91, 3.12, 37.43], [-1.26, 5.65, 37.43], [-0.07, 4.81, 35.51], [4.71, 3.96, 35.51], [5.91, 3.12, 33.58], [-1.26, 5.65, 33.58], [-0.07, 4.81, 31.66], [4.71, 3.96, 31.66], [5.91, 3.12, 29.74], [-1.26, 5.65, 29.74], [4.71, 6.5, 39.35], [2.32, 5.65, 39.35], [3.52, 4.81, 37.43], [5.91, 0.58, 37.43], [4.71, 6.5, 35.51], [2.32, 5.65, 35.51], [3.52, 4.81, 33.58], [5.91, 0.58, 33.58], [4.71, 6.5, 31.66], [2.32, 5.65, 31.66], [3.52, 4.81, 29.74], [5.91, 0.58, 29.74]], "relaxed_positions_A": [[4.86, 4.08, 6.78], [2.67, 3.09, 7.45], [-2.02, 6.59, 7.41], [2.6, 0.79, 6.73], [1.25, 4.32, 8.96], [3.51, 0.04, 8.91], [-1.18, 3.35, 9.04], [5.87, 0.74, 9.17], [2.34, 0.76, 11.0], [-2.39, 6.75, 11.14], [2.39, 3.39, 11.12], [4.85, 4.29, 11.23], [6.03, 0.92, 13.09], [-1.2, 3.38, 13.18], [3.58, 0.0, 13.18], [1.14, 4.14, 13.28], [4.72, 4.14, 15.15], [2.39, 3.38, 15.25], [0.0, 0.0, 15.25], [2.45, 0.92, 15.35], [1.25, 4.3, 17.22], [1.19, 6.76, 17.32], [-1.2, 3.38, 17.32], [5.92, 0.77, 17.42], [2.33, 0.77, 19.29], [0.0, 0.0, 19.39], [2.39, 3.38, 19.39], [4.83, 4.3, 19.49], [6.03, 0.92, 21.36], [5.97, 3.38, 21.46], [3.58, 0.0, 21.46], [1.14, 4.14, 21.55], [4.71, 4.13, 23.42], [2.4, 3.34, 23.47], [-0.02, -0.01, 23.54], [2.43, 0.9, 23.64], [1.23, 4.3, 25.38], [3.54, -0.01, 25.63], [-1.2, 3.35, 25.57], [5.9, 0.72, 25.73], [2.5, 0.7, 27.79], [-0.09, 0.14, 27.77], [2.08, 3.5, 27.7], [4.89, 4.16, 27.85], [2.4, 3.31, 39.46], [0.01, 2.46, 39.46], [1.2, 1.62, 37.53], [1.2, 4.15, 37.53], [2.4, 3.31, 35.61], [0.01, 2.46, 35.61], [1.21, 1.61, 33.65], [1.2, 4.15, 33.65], [2.44, 3.28, 31.69], [0.02, 2.46, 31.71], [1.12, 1.65, 29.71], [1.2, 4.16, 29.89], [4.79, 1.62, 39.46], [2.4, 0.77, 39.46], [1.2, 6.68, 37.53], [3.59, 2.46, 37.53], [4.79, 1.62, 35.61], [2.4, 0.77, 35.61], [1.2, 6.68, 33.66], [3.6, 2.46, 33.66], [4.77, 1.64, 31.7], [2.41, 0.77, 31.67], [1.3, 6.64, 29.73], [3.66, 2.43, 29.68], [0.01, 4.99, 39.46], [4.79, 4.15, 39.46], [5.98, 3.31, 37.53], [-1.19, 5.84, 37.53], [0.01, 4.99, 35.61], [4.79, 4.15, 35.61], [5.98, 3.31, 33.65], [-1.19, 5.84, 33.66], [-0.02, 5.02, 31.69], [4.79, 4.15, 31.66], [6.09, 3.23, 29.73], [-1.16, 5.84, 29.67], [4.79, 6.68, 39.46], [2.4, 5.84, 39.46], [3.59, 4.99, 37.53], [5.98, 0.77, 37.53], [4.79, 6.68, 35.61], [2.4, 5.84, 35.61], [3.59, 4.99, 33.65], [5.99, 0.77, 33.65], [4.81, 6.67, 31.68], [2.4, 5.84, 31.72], [3.51, 5.1, 29.73], [5.99, 0.78, 29.86]], "largest_force_eV_per_A": 0.069}, "notes_on_the_results": {"warnings": ["The Fermi level has reached r²SCAN's own conduction band, whose carriers hold it back, so the barriers are less sure. The edges are read just behind the relaxed atoms.", "A negative barrier's size isn't reliable, since the edges were corrected after the charge had settled, and the k-mesh misses the band's extremum. It means that there is little or no barrier, and that the other is about the gap."]}, "run_times": ["structure search with the learned potential PET-MAD and D3 (92 atoms): 136 s on 16 vCPUs (AMD EPYC).", "r²SCAN+rVV10 potentials and edges of a bulk crystal in our DFT code (8 atoms): 6 s on 16 vCPUs (AMD EPYC).", "HSE06 band edges of a bulk crystal in our DFT code (8 atoms): 9 s on 16 vCPUs (AMD EPYC).", "r²SCAN+rVV10 relaxation of a slab in our DFT code, 3 runs (44 to 92 atoms): 64 to 4,237 s each on 16 vCPUs (AMD EPYC).", "r²SCAN+rVV10 single point of a slab in our DFT code (92 atoms): 989 s on 60 vCPUs (Intel Xeon).", "r²SCAN+rVV10 single point of a slab in our DFT code, 2 runs (44 to 48 atoms): 69 to 227 s each on 16 vCPUs (AMD EPYC, Intel Xeon)."]}